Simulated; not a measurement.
{"formula": "K3IrO5", "space_group": "P3_121", "property": "orbital make-up of the electronic states", "method": {"name": "r²SCAN, with Löwdin's projections of the states", "program": "our DFT code", "known_error": "In our tests on 61 crystals, our DFT code and VASP agreed within 0.05 eV on a centre and 1 point on a share nine times in ten, but another choice of orbitals often changes a share by 10 to 60% of itself, and typically moves a centre by 0.1 eV, or by 0.3 for an early metal's d and 0.7 for a metal's p."}, "notes": ["Our DFT code projects the states on free atoms' orbitals, made orthogonal by Löwdin's method, and our own script averages over energy, so counts and shares are approximate.", "A shell's centre is the mean energy of the middle 80% of its filled states, over all its element's atoms, and its marks are the means around their 10% and 90% points. Its count includes its share of the bonds, so a formally empty shell has one too.", "What a shell has below the lowest energy that is counted, as in the 2s bands of N, O and F, is left out, so its count can be short.", "Energies are from the valence-band top, and states are counted down to −12 eV, or −17 for K 3p. A shell may have gaps between its marks, so its centre is a mean and needn't be a level. Weight in a distant band can pull a mark far out, and the centre too.", "The shares of the highest filled and the lowest empty state are means over any states that are degenerate with them. Those within 0.3 eV can differ, since a flatter band nearby can outweigh that state.", "The rest of the states lies in shells that aren't named, such as most elements' outer s, or in no orbital, as between the atoms. Most metals' empty p shells aren't projected on, so their neighbours' counts and shares take in part of that weight.", "These states are calculated without spin–orbit coupling, which would split Ir 5d.", "The remaining notes are on the crystal's structure and ground state.", "With spin–orbit coupling a gap in r²SCAN is usually too narrow, so it needn't be nearer the real one than the gap without.", "The magnetic orders were compared without spin–orbit coupling, which is strong on Ir, and can change which is lowest.", "r²SCAN can choose the wrong magnetic order, or give one to a crystal that really has none."], "caution": "The crystal's structure or ground state is in some doubt; see the notes after the results.", "values": {"filled_shells": {"K 3p": {"electrons_per_atom": 6.0, "centre_eV": -12.71, "lower_mark_eV": -13.0, "upper_mark_eV": -12.5}, "Ir 5d": {"electrons_per_atom": 5.8, "centre_eV": -6.05, "lower_mark_eV": -6.9, "upper_mark_eV": -1.4}, "O 2p": {"electrons_per_atom": 4.9, "centre_eV": -2.93, "lower_mark_eV": -6.4, "upper_mark_eV": -0.9}}, "shares_within_0.3_eV_of_the_valence_band_top_percent": {"O 2p": 61, "Ir 5d": 35, "the rest": 4}, "shares_within_0.3_eV_of_the_conduction_band_bottom_percent": {"O 2p": 56, "Ir 5d": 39, "the rest": 5}, "shares_of_the_highest_filled_state_percent": {"O 2p": 63, "Ir 5d": 34, "the rest": 3}, "shares_of_the_lowest_empty_state_percent": {"O 2p": 54, "Ir 5d": 39, "the rest": 7}}, "structure": {"cell": {"a": 6.1, "c": 14.479}, "sites": [["K", "3a", 0.2815, 0, "1/3"], ["K", "6c", 0.0883, 0.3739, 0.9162], ["Ir", "3b", 0.3807, 0, "5/6"], ["O", "3b", 0.6767, 0, "5/6"], ["O", "6c", 0.1538, 0.8473, 0.9245], ["O", "6c", 0.2249, 0.6946, 0.7646]], "relaxed_in": "r²SCAN", "starting_structure": "a guess, made by putting other elements into another crystal's structure, and relaxing or resizing it with learned potentials"}, "ground_state": {"method": "r²SCAN", "program": "our DFT code", "energy_above_hull_meV_per_atom": 0, "magnetic_order": "antiferromagnetic"}, "notes_on_the_results": {"notes": ["The highest energy at which K 3p holds most of the states is −12.49 eV, and the next band begins 5.50 eV above that.", "The remaining notes are on the crystal's structure and ground state.", "The ground state's band edges weren't searched for again with spin–orbit coupling, so its gap with that may be too wide.", "Without a U, the gap in r²SCAN of a compound with moments on an open d shell can be several times too narrow."]}, "run_times": {"this_property": ["Our DFT code, r²SCAN single point with density of states (54 atoms, 45 k-points, 216-point k-mesh for the density of states, spin-polarised): 24 min on 16 vCPUs (Intel Xeon)."]}}